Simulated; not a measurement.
{"title": "Ordered monolayers of R–OH (R = octyl) on bare W(110)", "method": "Plane-wave PAW DFT in VASP 6.6.1, at 0 K with no vibrations. rev-vdW-DF2 relaxed the structures, and r²SCAN+rVV10, optB88-vdW and BEEF-vdW are single points on those. The three vdW-DFs use VASP's recommended PAW datasets at 500 eV, and r²SCAN+rVV10 harder ones at 600 eV. The single points have real-space projectors, a dipole correction and on a metal a finer mesh of k-points than the relaxations. Smearing is Gaussian, of 0.15 eV on a metal and otherwise 0.03, and energies are extrapolated to none. At each density, rigid molecules with extended chains were packed from random starts, the learned potential PET-MAD-S with D3 relaxed and varied the best of those, and DFT relaxed the lowest few. The free molecule is the lowest of up to four conformers, with its chain extended.", "known_errors": "This kind of calculation missed our marks against measured monolayers, each of which was compared at its measured density, or else at the one with the lowest energy per molecule. For 33 layers the change of work function was off by 0.5 to 0.6 eV (69 to 87%, by the functional), mostly too negative, which is about as poor as guessing one value. Only 8 of those were measured from a clean face, and there rev-vdW-DF2 was off by 0.4 eV (56%). The tilts of 22 were off by 23° (109%), mostly too large. The thicknesses of 13 were off by 18%, and the densities of 18 by 19%, both mostly too small. The energies are unchecked. A second, harder search of 55 random layers found a packing over 0.1 eV lower for 3 of them, by up to 0.3 eV (16%). It moved their changes of work function, which depend strongly on the packing, by about 0.14 eV (12%) on average, and by up to 1.6 eV. Finer k-points moved 16 layers' energies by at most 0.02 eV (0.3% on average). The layer is a perfect crystal with at most three molecules in its cell, on a flat face. So small a cell can space the heads unevenly, which overstates a layer's crowding. A real layer has disordered chains, domains and pinholes, and may rebuild the face, as thiolates do on Cu, Ag and Au by binding adatoms. The search started from the stated form of the head, with acidic protons free to move, so another form may be lower. No barrier to forming the layer, or to its falling apart, was calculated. The energies leave out the entropy that a gas loses on binding, and any solvent, so they don't by themselves say which density forms. ", "face": {"name": "bare W(110)", "made": "The slab was cut from the bulk crystal, with 4 atomic layers. The lowest 2 are held at the bulk's places. It keeps the lattice constants of r²SCAN+rVV10, and was relaxed again in each layer's own cell."}, "molecule": {"formula": "C₈H₁₈O", "smiles": "OCCCCCCCC", "R": "octyl"}, "equation": "R–OH → RO* + ½ H₂", "notation": "* marks what is on the face, and a negative energy is downhill from the clean face and the gas. A tilt is from the face's normal, and the thickness runs from the clean face's highest atom to each molecule's highest, both other than H, and is averaged over the cell's molecules. The change of work function is that of the vacuum level over the face, against that under the slab.", "layers": [{"molecules_per_nm²": 4.72, "area_per_molecule_Å²": 21.2, "molecules_in_the_cell": 1, "k_points": "9×10", "energy_of_the_equation_per_molecule_eV": {"rev-vdW-DF2": -2.13, "r²SCAN+rVV10": -2.21, "optB88-vdW": -2.41, "BEEF-vdW": -1.7}, "energy_per_area_in_rev-vdW-DF2_eV_per_nm²": -10.0, "change_of_work_function_eV": {"rev-vdW-DF2": -2.36, "r²SCAN+rVV10": -2.47, "optB88-vdW": -2.34, "BEEF-vdW": -2.31}, "work_function_of_the_clean_slab_eV": {"rev-vdW-DF2": 5.09, "r²SCAN+rVV10": 5.02, "optB88-vdW": 5.07, "BEEF-vdW": 5.07}, "tilt_of_each_tail_degrees": [34], "thickness_Å": 10.0, "gauche_bonds_within_the_cell's_tails": 0, "each_molecule's_bonds_to_the_face_Å": ["O–W 2.12, O–W 2.27, O–W 2.28"], "packings_relaxed_with_the_potential": 53, "DFT's_other_packings_above_it_eV_per_molecule": [0.09, 0.3]}, {"molecules_per_nm²": 4.04, "area_per_molecule_Å²": 24.7, "molecules_in_the_cell": 2, "k_points": "6×7", "energy_of_the_equation_per_molecule_eV": {"rev-vdW-DF2": -2.16, "r²SCAN+rVV10": -2.26, "optB88-vdW": -2.43, "BEEF-vdW": -1.74}, "energy_per_area_in_rev-vdW-DF2_eV_per_nm²": -8.7, "change_of_work_function_eV": {"rev-vdW-DF2": -2.22, "r²SCAN+rVV10": -2.33, "optB88-vdW": -2.2, "BEEF-vdW": -2.16}, "work_function_of_the_clean_slab_eV": {"rev-vdW-DF2": 5.07, "r²SCAN+rVV10": 5.01, "optB88-vdW": 5.06, "BEEF-vdW": 5.05}, "tilt_of_each_tail_degrees": [41, 46], "thickness_Å": 9.1, "gauche_bonds_within_the_cell's_tails": 0, "each_molecule's_bonds_to_the_face_Å": ["O–W 2.12, O–W 2.25, O–W 2.28", "O–W 2.14, O–W 2.24, O–W 2.29"], "packings_relaxed_with_the_potential": 78, "DFT's_other_packings_above_it_eV_per_molecule": [0.08, 0.08]}, {"molecules_per_nm²": 3.54, "area_per_molecule_Å²": 28.3, "molecules_in_the_cell": 1, "k_points": "8×8", "energy_of_the_equation_per_molecule_eV": {"rev-vdW-DF2": -2.18, "r²SCAN+rVV10": -2.26, "optB88-vdW": -2.47, "BEEF-vdW": -1.73}, "energy_per_area_in_rev-vdW-DF2_eV_per_nm²": -7.7, "change_of_work_function_eV": {"rev-vdW-DF2": -1.91, "r²SCAN+rVV10": -2.01, "optB88-vdW": -1.89, "BEEF-vdW": -1.86}, "work_function_of_the_clean_slab_eV": {"rev-vdW-DF2": 5.06, "r²SCAN+rVV10": 5.01, "optB88-vdW": 5.05, "BEEF-vdW": 5.05}, "tilt_of_each_tail_degrees": [53], "thickness_Å": 8.3, "gauche_bonds_within_the_cell's_tails": 0, "each_molecule's_bonds_to_the_face_Å": ["O–W 2.12, O–W 2.23, O–W 2.25"], "packings_relaxed_with_the_potential": 67, "DFT's_other_packings_above_it_eV_per_molecule": [0.02, 0.1]}], "between_the_densities": {"molecules_per_nm²_with_the_lowest_energy_per_molecule": {"rev-vdW-DF2": 3.54, "r²SCAN+rVV10": 3.54, "optB88-vdW": 3.54, "BEEF-vdW": 4.04}, "one_density_is_within_0.05_eV_of_the_lowest_in_every_method": true, "energy_of_each_added_molecule_eV": {"from 3.54 to 4.04 per nm²": {"rev-vdW-DF2": -2.0, "r²SCAN+rVV10": -2.2, "optB88-vdW": -2.2, "BEEF-vdW": -1.8}, "from 4.04 to 4.72 per nm²": {"rev-vdW-DF2": -1.9, "r²SCAN+rVV10": -2.0, "optB88-vdW": -2.3, "BEEF-vdW": -1.5}}, "note": "An added molecule's energy is a small difference between two layers, which magnifies their errors several times."}, "structure_of_one_layer": {"molecules_per_nm²": 4.72, "cell_Å": [[0.913, 5.162, 0.0], [-3.65, 2.581, 0.0], [0.0, 0.0, 36.0]], "atoms_Å": ["W -2.74 3.87 1.00 held", "W -1.83 5.16 3.24 held", "W -1.81 1.28 5.48", "W -0.88 2.55 7.69", "W 0.00 3.87 1.00 held", "W 0.00 0.00 3.24 held", "W -2.73 3.86 5.48", "W -1.81 5.15 7.66", "W -1.83 1.29 1.00 held", "W -0.91 2.58 3.24 held", "W 0.01 3.87 5.49", "W -3.60 2.55 7.70", "O -5.14 1.68 9.14", "C -5.27 1.63 10.58", "C -5.12 2.99 11.22", "C -5.47 2.96 12.70", "C -5.38 4.33 13.38", "C -5.80 4.29 14.85", "C -5.73 5.65 15.54", "C -6.18 5.62 17.00", "C -6.08 6.98 17.69", "H -6.26 1.19 10.79", "H -4.49 0.92 10.94", "H -5.78 3.70 10.68", "H -4.09 3.37 11.06", "H -4.82 2.24 13.24", "H -6.50 2.56 12.82", "H -4.35 4.71 13.30", "H -6.02 5.05 12.83", "H -6.84 3.90 14.92", "H -5.17 3.57 15.40", "H -4.69 6.04 15.48", "H -6.35 6.38 14.99", "H -7.22 5.24 17.06", "H -5.56 4.88 17.55", "H -5.05 7.35 17.70", "H -6.70 7.73 17.17", "H -6.43 6.93 18.74"]}, "run_times": ["rev-vdW-DF2 relaxation of a molecule in VASP, with the learned potential PET-MAD-S choosing the steps, 2 runs (27 atoms): 233 to 370 s each on 32 vCPUs (AMD EPYC).", "single points of a molecule in VASP, in rev-vdW-DF2, optB88-vdW, BEEF-vdW (27 atoms): 374 s on 32 vCPUs (AMD EPYC).", "single points of a molecule in VASP, in r²SCAN+rVV10 (27 atoms): 314 s on 32 vCPUs (Intel Xeon).", "rev-vdW-DF2 relaxation of a molecule in VASP, with the learned potential PET-MAD-S choosing the steps (2 atoms): 160 s on 8 vCPUs (AMD EPYC).", "single points of a molecule in VASP, in rev-vdW-DF2, optB88-vdW, BEEF-vdW (2 atoms): 206 s on 8 vCPUs (AMD EPYC).", "single points of a molecule in VASP, in r²SCAN+rVV10 (2 atoms): 183 s on 8 vCPUs (AMD EPYC).", "search over packings with the learned potential PET-MAD-S and D3, 2 runs (38 to 42 atoms): 154 to 242 s each on 16 vCPUs (Intel Xeon).", "rev-vdW-DF2 relaxation in VASP, with the learned potential PET-MAD-S choosing the steps, 14 runs (12 to 42 atoms): 368 to 3,981 s each on 16 vCPUs (AMD EPYC, Intel Xeon).", "single points in VASP, in rev-vdW-DF2, optB88-vdW, BEEF-vdW, 8 runs (12 to 42 atoms): 1,248 to 3,526 s each on 16 vCPUs (AMD EPYC, Intel Xeon).", "single points in VASP, in r²SCAN+rVV10, 6 runs (12 to 80 atoms): 2,622 to 8,502 s each on 32 vCPUs (AMD EPYC, Intel Xeon).", "single points in VASP, in rev-vdW-DF2, with spin, 2 runs (38 to 42 atoms): 896 to 1,227 s each on 16 vCPUs (AMD EPYC).", "search over packings with the learned potential PET-MAD-S and D3 (80 atoms): 333 s on 32 vCPUs (Intel Xeon).", "rev-vdW-DF2 relaxation in VASP, with the learned potential PET-MAD-S choosing the steps, 3 runs (80 atoms): 1,649 to 2,476 s each on 32 vCPUs (AMD EPYC, Intel Xeon).", "single points in VASP, in rev-vdW-DF2, optB88-vdW, BEEF-vdW, 2 runs (80 atoms): 3,712 to 3,970 s each on 32 vCPUs (AMD EPYC).", "single points in VASP, in rev-vdW-DF2, with spin (80 atoms): 1,265 s on 32 vCPUs (AMD EPYC)."]}